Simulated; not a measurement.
{"series": "Adsorption of the C2 hydrocarbons on fluorinated monoclinic HfO₂(-111), with 18.3 F per nm²", "what_changes": "the order of the C–C bond", "about": "These values are gathered from the members' own records, and the series may have further members that aren't given here. A pair of members is compared in the methods that have both. The methods disagree on it if two put it in opposite orders, each by more than any stated margin, and it's otherwise too close to tell if one is within that margin. Signs are counted likewise. A percentage is null where the mean size is within the margin. Agreement between methods doesn't show that they're right.", "quantities": [{"quantity": "adsorption energy, in eV", "methods_and_checks": ["Plane-wave PAW DFT, with one adsorbate in a periodic slab's cell. A learned potential proposed the poses, r²SCAN+rVV10 relaxed the best, and the other functionals took its lowest structure, which they relaxed again on metals and left as it was elsewhere, so another form may be lower in them. Each value is for the lowest structure found in which the adsorbate stays whole, counted from the clean slab and the free adsorbate, and is negative for binding. A member that reacted in every start, or in effect in its lowest structure, is missing. Reactions weren't searched for and no barrier was calculated, so a member with no remark on a lower product may be only metastable too. Members can also differ in their cell, as each one's coverage shows, and unlike surfaces in their slab's thickness and in how fully they're ended."], "members": [{"member": "C2H6", "note": "0.8 per nm²; no bond to the surface; counted from a metastable form of the clean slab; its class is unchecked against measurements", "r²SCAN+rVV10": -0.27, "rev-vdW-DF2": -0.19, "RPBE-D3": -0.22, "HSE06-D3": -0.28, "ωB97M-V": -0.29}, {"member": "C2H4", "note": "0.8 per nm²; no bond to the surface; counted from a metastable form of the clean slab; its class is unchecked against measurements", "r²SCAN+rVV10": -0.48, "rev-vdW-DF2": -0.32, "RPBE-D3": -0.29, "HSE06-D3": -0.48, "ωB97M-V": -0.5}, {"member": "C2H2", "note": "0.8 per nm²; no bond to the surface; counted from a metastable form of the clean slab; its class is unchecked against measurements", "r²SCAN+rVV10": -0.39, "rev-vdW-DF2": -0.27, "RPBE-D3": -0.23, "HSE06-D3": -0.4, "ωB97M-V": -0.42}], "agreement": {"margin": 0.05, "all methods": {"on_each_member's_sign": {"agree": 3, "disagree": 0}, "on_each_pair's_order": {"agree": 1, "disagree": 0, "too_close_to_tell": 2}}, "rev-vdW-DF2 against r²SCAN+rVV10": {"on_each_member's_sign": {"agree": 3, "disagree": 0}, "on_each_pair's_order": {"agree": 2, "disagree": 0, "too_close_to_tell": 1}, "mean_difference": 0.12, "mean_absolute_difference_as_percent_of_the_mean_size": 31.6, "mean_absolute_difference_in_changes_between_members_as_percent_of_their_mean_size": 38.1}, "RPBE-D3 against r²SCAN+rVV10": {"on_each_member's_sign": {"agree": 3, "disagree": 0}, "on_each_pair's_order": {"agree": 2, "disagree": 0, "too_close_to_tell": 1}, "mean_difference": 0.133, "mean_absolute_difference_as_percent_of_the_mean_size": 35.1, "mean_absolute_difference_in_changes_between_members_as_percent_of_their_mean_size": 66.7}, "HSE06-D3 against r²SCAN+rVV10": {"on_each_member's_sign": {"agree": 3, "disagree": 0}, "on_each_pair's_order": {"agree": 3, "disagree": 0}, "mean_difference": -0.00667, "mean_absolute_difference_as_percent_of_the_mean_size": 1.8, "mean_absolute_difference_in_changes_between_members_as_percent_of_their_mean_size": 4.8}, "ωB97M-V against r²SCAN+rVV10": {"on_each_member's_sign": {"agree": 3, "disagree": 0}, "on_each_pair's_order": {"agree": 3, "disagree": 0}, "mean_difference": -0.0233, "mean_absolute_difference_as_percent_of_the_mean_size": 6.1, "mean_absolute_difference_in_changes_between_members_as_percent_of_their_mean_size": 4.8}}}]}